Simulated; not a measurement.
{"capacitor": "A film of wurtzite AlN (0001), 8 cation planes thick, at the polar bulk's lattice, between O-ended IrO₂(101) electrodes, polarised upwards, with one N vacancy in the outermost layer at the bottom face", "model": "It's a periodic stack at 0 K, which starts as one domain with abrupt, coherent interfaces, though the search may move their outermost anions. One slab of the electrode joins the film's top to the next image's bottom, which shorts the capacitor. The cell's area is 50.0 Å², each plane has 6 of the film's cations, and the electrodes are strained onto it. Unless a change is named, the film starts stoichiometric, in whole bilayers. Polarisation is counted from the flat, layered form's, so it points to the metal-polar face.", "method": "Plane-wave PAW DFT in VASP 6.6.1 at 520 eV, with 3 irreducible k-points, Gaussian smearing of 0.15 eV and no spin. For each face the learned potential PET-MAD proposed structures, from a basin-hopping search of the registry and the outermost atoms' places, at one orientation of the electrode. Where it found several low ones, they were ranked by three DFT steps each, in a film of 6 cation planes whose middle was held as in the bulk. The whole stack's atoms and its third cell vector were then relaxed in r²SCAN+rVV10, with PET-MAD proposing the steps. Every other method is a single point on that structure. In that relaxed stack PET-MAD tried 4 anions to take. After three DFT steps its best starts had 0.00 eV, 0.35 eV and 0.01 eV (from the unrelaxed site) over the one that was relaxed in r²SCAN+rVV10, as a neutral cell. We tried no start in which one of the electrode's own O refills the site. That could be far lower, so the vacancy may be only metastable. The defect repeats every 50 Å² (2.0×10¹⁴ cm⁻²), with its nearest image 5.4 Å away. A defect can trade electrons with the electrodes, and a charged one is then a sheet of charge, which can cost more than a dilute one would. The N goes to N₂ at 0 K, with no zero-point energy or correction of the molecule's binding. Where atoms took each other's sites, the defect is given where it ended. The emptied site is carried with the cation planes beside it. The bands' shifts are those of the electrostatic potential at the cations. A barrier is the distance from the Fermi level to the film's band edge, extrapolated to its outermost cations along the straight line of the electrostatic potential at its middle's atoms, whose slope is the field. In a polar (001) fluorite that line is fitted with a tail from each face, which falls to 31% a plane, so its field is the one that the middle would have without the faces' distortions. r²SCAN+rVV10's edges are those of a crystal that repeats the film's middle, on a Γ-centred mesh and without spin–orbit coupling. A layer's offset is null where it lacks a fifth or more of the bulk's anions.", "known_errors": "These energies have no measured values to be checked against. Faces of nearly the same energy can have very different barriers, and the search can miss a lower one. Between HfO₂, Hf₀.₅Zr₀.₅O₂ and ZrO₂ on one electrode, beyond the usual shift between those films, 30% of the barriers differed by over 0.25 eV (14% of their mean), and the worst by 2.5 eV, which can reverse the change on switching. So such a difference may come from the face that was found, and not from the film or electrode.", "numerical_checks": "The relaxation took 4 DFT points, and left a largest force of 0.015 eV/Å. A single point with spin ended with moments of up to 0.46 µB, on Ir, and an energy 0.050 eV a cell lower.", "doubts": ["Some of these results are doubtful; see the notes after them."], "the_film's_bulk": {"lattice": "stress-free", "atoms_in_its_cell": 4, "that_cell's_r²SCAN+rVV10_edges_A": [3.101, 3.101, 4.968], "angles_deg": [90.0, 90.0, 120.0], "gaps_eV": {"r²SCAN+rVV10": 4.93, "PBEsol": 4.22, "LDA": 4.32, "RPBE": 4.34, "TASK": 6.01, "HSE06": 5.67}, "the_polar_phase's_r²SCAN+rVV10_polarisation_across_the_film_uC_per_cm2": 135.2, "its_PBEsol_optical_permittivity": 4.7}, "the_electrodes": {"crystal": "rutile IrO₂", "face": "O-ended IrO₂(101)", "r²SCAN+rVV10_bulk_a_b_c_A": [4.493, 4.493, 3.176], "principal_strains_to_fit_the_film_percent": [3.5, -2.4], "atomic_planes": 12, "atoms_in_its_first_plane": {"O": 4}}, "energy_to_make_it_eV": {"r²SCAN+rVV10": 1.09, "PBEsol": 1.1, "LDA": 1.38, "RPBE": 0.67, "the_methods_agree_in_sign": "yes", "PBEsol_on_a_finer_k-mesh": 1.07, "r²SCAN+rVV10_with_spin": 1.08}, "without_the_defect": {"outcome": "It stays polar, with 99% of the bulk's polarisation across its middle.", "r²SCAN+rVV10_barriers_at_the_bottom_and_top_eV": {"for_electrons": [3.45, 3.04], "for_holes": [1.46, 1.87]}, "r²SCAN+rVV10_upward_field_MV_per_cm": -2.4}, "r²SCAN+rVV10_surroundings": {"the_emptied_site": {"height_above_the_bottom_cation_plane_A": -0.53, "its_nearest_atoms_before_A": "N 1.43; Al 1.86; Al 1.87; Al 2.03; N 2.58; Ir 2.77; N 2.84; O 2.89", "and_after_A": "N 1.00; Al 1.70; Al 1.77; N 2.16; Al 2.26; Ir 2.50; O 2.85; N 2.90"}, "electrons_that_the_electrode's_own_atoms_gain_at_the_bottom_and_top_by_Bader": [0.11, 0.01], "cation_planes_from_the_bottom": {"height_A": [0.0, 2.5, 4.98, 7.46, 9.94, 12.42, 14.9, 17.39], "cations'_offset_above_their_layer's_anions_A": [0.86, 0.58, 0.58, 0.58, 0.58, 0.58, 0.58, 0.58], "that_offset_in_the_bulk_A": [0.59, 0.59, 0.59, 0.59, 0.59, 0.59, 0.59, 0.59], "states_at_the_Fermi_level_per_eV_and_cation": [0.0087, 0.00048, 6.3e-05, 9.7e-06, 2.5e-05, 0.00023, 0.0026, 0.0082], "cations'_mean_Bader_charge_e": [2.4, 2.4, 2.4, 2.4, 2.4, 2.4, 2.4, 2.38], "that_offset_without_the_defect_A": [0.99, 0.58, 0.58, 0.58, 0.58, 0.58, 0.58, 0.58], "the_defect's_shift_of_the_bands_against_the_Fermi_level_eV": [-0.11, -0.14, -0.11, -0.09, -0.07, -0.05, -0.03, -0.02]}}, "r²SCAN+rVV10_structure": {"formula": "N47Al48O32Ir16", "cell_A": [[0.0, 5.371, 0.0], [-9.302, 0.0, 0.0], [-1.306, 2.128, 30.083]], "only_these_atoms_are_printed": "those within 4.5 Å of the defect", "the_emptied_site_x_y_z_A": [-6.13, 3.35, -0.53], "atoms_x_y_z_A": "O -5.35 3.49 -4.20; O -7.66 4.74 -3.28; O -2.95 4.69 -3.28; O -8.34 2.02 -3.27; O -3.69 2.00 -3.16; Ir -9.17 3.69 -2.62; Ir -4.53 3.74 -2.40; Ir -6.81 0.98 -2.36; O -0.50 0.03 -2.07; N -5.60 5.11 -1.67; N -6.00 2.67 -1.25; N -7.72 0.90 -0.49; N -9.11 3.62 -0.49; O -3.30 3.68 -0.41; Al -0.06 0.08 -0.20; Al -7.63 2.68 -0.09; Al -4.65 2.60 0.08; O -4.54 0.88 0.09; Al -6.17 0.15 0.10; Al -3.10 5.34 0.27; N -9.29 0.08 1.82; N -7.67 2.74 1.85; N -6.20 0.00 1.96; N -4.65 2.76 1.96; Al -9.27 3.66 2.39; Al -7.76 0.94 2.45; Al -4.63 0.93 2.52; Al -6.19 3.62 2.56; Al -3.05 3.59 2.57"}, "notes_on_the_results": {"doubts": ["In this stack, the bottom electrode's plane 1, counted from the film, rearranged, with atoms 1.5 Å (rms) from its crystal's sites.", "In the capacitor that it's compared with, the bottom electrode's plane 1, counted from the film, rearranged, with atoms 1.5 Å (rms) from its crystal's sites.", "In the capacitor that it's compared with, the bottom face reacted in the search and isn't abrupt, as the electrode took 2 of the film's N in each cell, against 6 of its cations in a plane.", "An atom of N ended 1.0 Å from the emptied site, so the vacancy has changed its form."]}, "run_times": ["r²SCAN+rVV10 relaxation of the film's bulk crystal in VASP (4 atoms): 126 s on 32 vCPUs (AMD EPYC).", "r²SCAN+rVV10, PBEsol, LDA, RPBE, TASK band edges of the film's bulk crystal in VASP (4 atoms): 22 s on 32 vCPUs (AMD EPYC).", "HSE06 band edges of the film's bulk crystal in VASP (4 atoms): 49 s on 32 vCPUs (AMD EPYC).", "r²SCAN+rVV10 Berry phases and PBEsol optical permittivity of the film's bulk crystal in VASP (4 atoms): 206 s on 32 vCPUs (Intel Xeon).", "r²SCAN+rVV10 relaxation of an electrode's bulk crystal in VASP (6 atoms): 997 s on 16 vCPUs (AMD EPYC).", "r²SCAN+rVV10 relaxation and single points of a molecule in VASP (2 atoms): 178 s on 16 vCPUs (AMD EPYC).", "search for an interface's structure with the learned potential PET-MAD, 2 runs (96 atoms): 482 to 642 s each on 32 vCPUs (AMD EPYC).", "first relaxation of a capacitor with the learned potential PET-MAD, 5 runs (120 to 144 atoms): 15 to 35 s each on 8 vCPUs (AMD EPYC, Intel Xeon).", "r²SCAN+rVV10 relaxation of a capacitor in VASP, with steps from PET-MAD, 8 runs (120 to 144 atoms): 645 to 2,808 s each on 32 vCPUs (AMD EPYC, Intel Xeon).", "search for a defect's site with the learned potential PET-MAD, 2 runs (144 atoms): 78 to 81 s each on 32 vCPUs (AMD EPYC, Intel Xeon).", "r²SCAN+rVV10 single point of a capacitor in VASP, with Bader charges by critic2, 2 runs (143 to 144 atoms): 432 to 617 s each on 32 vCPUs (AMD EPYC, Intel Xeon).", "PBEsol, LDA, RPBE single points of a capacitor in VASP, 2 runs (143 to 144 atoms): 365 to 497 s each on 32 vCPUs (AMD EPYC, Intel Xeon).", "PBEsol single point of a capacitor in VASP, 2 runs (143 to 144 atoms): 462 to 760 s each on 32 vCPUs (AMD EPYC, Intel Xeon).", "r²SCAN+rVV10 single point of a capacitor with spin in VASP, 2 runs (143 to 144 atoms): 1,130 to 1,209 s each on 32 vCPUs (AMD EPYC).", "TASK single point of a capacitor in VASP (144 atoms): 479 s on 32 vCPUs (AMD EPYC).", "r²SCAN+rVV10 band edges and Berry phase of a crystal that repeats the film's middle in VASP (4 atoms): 40 s on 32 vCPUs (AMD EPYC)."]}